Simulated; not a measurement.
{"material": "amorphous Ge₁₇Ga₁₄As₉Se₃₁.₂Te₂₈.₈", "family": "chalcogenide glasses", "design": {"Ge": 17, "As": 9, "Sb": 0, "Si": 0, "Ga": 14, "chalcogens": {"Se": 52, "Te": 48}}, "nominal_atomic_percent": {"Ge": 17, "Ga": 14, "As": 9, "Se": 31.2, "Te": 28.8}, "method": "One small cell of this glass, which a learned potential quenched from the melt. r²SCAN-D3 in the DFT code relaxed the atoms without spin, in a cell whose volume the potential had set, and HSE06 was run on the result. A gap lies between a cell's highest filled and lowest empty levels at Γ. The gap without tail states leaves about four orbitals per hundred atoms out of each band. The formation energy is from the elements' crystals, with no correction. The quench is many orders of magnitude faster than any real melt's, and the glass has no hydrogen or pores, so a deposited film may be denser or lighter. This composition may crystallise or unmix when it is really melted. In tests r²SCAN-D3 lowered the potential's resting cells by 20 to 75 meV/atom, so the potential's structures are approximate.", "check_against_measurements": "None of these values has been checked against measurements.", "atoms_in_the_cell": {"As": 7, "Ga": 11, "Ge": 14, "Se": 25, "Te": 23}, "shows_crystalline_order": false, "formation_energy_ev_per_atom": -0.183, "r2scan_gap_ev": 0.785, "r2scan_gap_without_tail_states_ev": 1.378, "hse06_gap_ev": 1.112, "hse06_gap_without_tail_states_ev": 1.81, "relaxation": {"converged": true, "steps": 37, "energy_change_ev": -2.736, "largest_force_left_ev_per_angstrom": 0.044}, "structure_from_the_learned_potential": {"cubic_cell_side_angstrom": 13.515, "positions_angstrom": {"As": [[3.303, 6.233, 6.826], [11.928, 10.118, 8.874], [3.93, 2.399, 0.713], [9.028, 8.815, 2.447], [8.954, 12.398, 4.124], [12.864, 8.995, 1.196], [5.58, 10.164, 4.576]], "Ga": [[13.172, 2.949, 4.783], [4.376, 12.43, 7.076], [3.251, 2.95, 5.534], [10.045, 7.362, 6.706], [5.493, 8.774, 1.177], [7.595, 4.103, 11.467], [1.431, 13.394, 4.312], [1.224, 2.736, 11.671], [8.806, 1.408, 9.98], [2.416, 8.892, 12.711], [1.638, 4.647, 7.931]], "Ge": [[3.683, 9.395, 9.287], [5.993, 12.616, 9.79], [1.647, 2.382, 1.632], [9.617, 7.177, 10.18], [12.433, 10.69, 4.538], [8.311, 5.811, 0.396], [11.576, 0.419, 11.68], [11.188, 7.764, 13.334], [1.404, 11.73, 11.317], [7.241, 9.371, 7.858], [9.544, 2.506, 4.157], [4.086, 11.407, 2.899], [7.508, 10.653, 3.116], [3.786, 5.098, 10.98]], "Se": [[1.003, 0.168, 1.977], [9.116, 5.86, 8.316], [11.782, 7.011, 11.144], [4.622, 7.936, 12.649], [7.187, 7.162, 2.106], [11.54, 2.957, 2.98], [10.388, 13.181, 9.674], [1.56, 9.144, 10.416], [3.266, 10.279, 7.149], [8.202, 4.429, 4.569], [1.248, 11.005, 4.587], [1.712, 3.768, 3.683], [10.626, 5.714, 0.893], [1.417, 4.938, 10.427], [8.63, 9.074, 5.874], [3.201, 1.406, 12.181], [7.709, 6.621, 11.639], [0.046, 3.31, 0.162], [9.759, 3.416, 10.763], [13.325, 0.819, 5.752], [2.333, 11.097, 13.513], [7.493, 3.629, 0.323], [3.926, 0.032, 9.155], [4.85, 4.709, 5.829], [2.348, 2.438, 7.66]], "Te": [[12.436, 11.429, 12.288], [7.161, 0.355, 11.717], [11.362, 11.555, 6.78], [9.349, 9.755, 9.743], [7.707, 2.053, 7.649], [9.269, 9.533, 13.438], [12.546, 8.18, 3.704], [10.148, 1.523, 6.5], [6.165, 11.344, 0.96], [3.881, 4.979, 0.15], [3.916, 8.575, 3.245], [7.997, 0.912, 2.792], [1.051, 7.158, 0.546], [4.045, 0.462, 4.862], [13.475, 1.249, 9.973], [12.484, 8.006, 7.451], [4.678, 6.94, 8.993], [5.536, 3.414, 10.012], [10.264, 5.952, 4.484], [12.822, 4.677, 6.735], [11.142, 12.043, 2.71], [5.524, 10.338, 10.888], [7.058, 12.116, 7.354]]}}, "structure_relaxed_by_dft": {"cubic_cell_side_angstrom": 13.515, "positions_angstrom": {"As": [[3.028, 6.395, 6.758], [11.965, 9.962, 9.048], [3.955, 2.444, 1.253], [9.193, 9.177, 2.529], [8.519, 12.369, 4.355], [12.847, 9.021, 1.345], [5.349, 9.899, 4.626]], "Ga": [[12.69, 2.839, 4.401], [4.077, 12.706, 7.14], [2.729, 3.047, 5.487], [10.145, 7.498, 6.709], [5.409, 8.52, 1.014], [8.116, 4.031, 11.269], [1.13, 13.3, 4.179], [1.638, 2.776, 11.721], [9.141, 1.193, 10.038], [2.368, 8.742, 12.445], [2.386, 4.761, 8.434]], "Ge": [[3.817, 9.411, 8.959], [5.902, 12.71, 9.806], [1.539, 2.3, 1.596], [9.692, 7.389, 10.261], [12.288, 10.527, 4.879], [8.27, 5.843, 0.4], [12.094, 0.308, 11.924], [11.104, 7.913, 13.497], [1.76, 11.674, 10.43], [7.443, 9.398, 7.863], [9.203, 2.436, 4.205], [3.842, 11.154, 2.938], [7.222, 10.562, 3.176], [4.578, 4.568, 11.948]], "Se": [[0.794, 0.115, 1.847], [9.009, 6.192, 8.361], [11.842, 7.235, 11.278], [4.573, 7.74, 12.462], [7.17, 7.172, 2.047], [11.011, 2.659, 2.711], [10.821, 12.974, 9.876], [1.782, 8.748, 10.071], [2.772, 10.701, 7.232], [8.135, 4.455, 4.803], [1.061, 10.944, 4.321], [1.273, 3.751, 3.532], [10.544, 5.775, 0.917], [2.175, 5.013, 10.788], [8.949, 9.395, 5.942], [3.917, 2.029, 12.391], [7.856, 6.546, 11.624], [0.171, 3.318, 13.51], [10.236, 3.177, 10.711], [13.01, 0.796, 5.562], [2.055, 11.185, 12.998], [7.432, 3.666, 0.067], [4.061, 0.533, 9.136], [4.347, 4.802, 5.507], [1.437, 2.855, 7.481]], "Te": [[13.129, 11.102, 12.076], [7.381, 0.17, 11.675], [11.739, 11.786, 7.24], [9.384, 9.957, 9.96], [7.574, 1.814, 7.856], [9.2, 9.716, 13.435], [12.663, 8.061, 3.852], [9.989, 1.408, 6.488], [5.95, 11.138, 0.931], [3.853, 5.052, 0.985], [3.768, 8.43, 3.094], [7.545, 0.823, 3.004], [1.087, 7.237, 0.62], [3.644, 0.593, 4.877], [0.616, 0.907, 10.268], [12.583, 7.908, 7.546], [5.107, 7.322, 8.088], [6.307, 3.855, 9.409], [10.396, 5.85, 4.606], [12.234, 4.603, 6.266], [10.675, 11.573, 2.936], [5.378, 10.406, 10.813], [6.771, 12.079, 7.344]]}}, "run_times": ["a learned potential's quench at 0.5 K/ps in LAMMPS, 4 melts to a run, 4 runs (399 to 400 atoms): 4,798 to 4,887 s each on 4 vCPUs (AMD EPYC).", "a learned potential's quench of 6 small cells in LAMMPS (80 atoms): 152 s on 4 vCPUs (AMD EPYC).", "r²SCAN-D3 relaxation, 6 runs (77 to 80 atoms): 117 to 941 s each on 16 vCPUs (AMD EPYC, Intel Xeon).", "r²SCAN-D3 single point, 6 runs (77 to 80 atoms): 9 to 11 s each on 16 vCPUs (AMD EPYC).", "HSE06 single point, 6 runs (77 to 80 atoms): 27 to 70 s each on 16 vCPUs (AMD EPYC, Intel Xeon)."]}